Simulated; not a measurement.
{"material": "amorphous Si₅₆La₂₉Mg₁₅ oxynitride with 34% N", "family": "silicate, aluminate and oxynitride glasses", "design": {"Al": 0, "Mg": 15, "Sr": 0, "La": 29, "Y": 0, "Sc": 0, "Ta": 0, "Ti": 0, "nitrogen": 34}, "nominal_atomic_percent": {"Si": 22.79, "La": 11.8, "Mg": 6.1, "O": 39.14, "N": 20.16}, "method": "One small cell of this glass, which a learned potential quenched from the melt. r²SCAN in the DFT code relaxed the atoms without spin, in a cell whose volume the potential had set, and HSE06 was run on the result. A gap lies between a cell's highest filled and lowest empty levels at Γ, so tail and defect states count. The formation energy is from the elements' crystals and O₂ and N₂ molecules, with no correction. The quench is many orders of magnitude faster than any real melt's, and the glass has no hydrogen or pores, so a deposited film may be denser or lighter. This composition may crystallise, unmix or lose nitrogen when it is really melted.", "check_against_measurements": "None of these values has been checked against measurements.", "atoms_in_the_cell": {"La": 10, "Mg": 5, "N": 16, "O": 32, "Si": 18}, "shows_crystalline_order": false, "formation_energy_ev_per_atom": -2.528, "r2scan_gap_ev": 3.178, "hse06_gap_ev": 4.184, "relaxation": {"converged": true, "steps": 8, "energy_change_ev": -0.122, "largest_force_left_ev_per_angstrom": 0.029}, "structure_from_the_learned_potential": {"cubic_cell_side_angstrom": 10.312, "positions_angstrom": {"La": [[8.957, 1.883, 10.171], [8.113, 7.435, 4.408], [5.901, 7.304, 8.304], [2.505, 7.369, 8.606], [4.162, 3.699, 7.47], [5.502, 3.053, 3.637], [4.189, 6.845, 4.926], [7.35, 1.524, 6.74], [0.411, 9.908, 5.341], [0.673, 5.645, 2.24]], "Mg": [[9.559, 3.077, 4.705], [0.827, 2.037, 7.306], [9.697, 7.507, 8.046], [4.848, 0.622, 8.889], [6.419, 9.772, 1.578]], "N": [[5.289, 2.645, 1.331], [0.916, 1.209, 9.355], [0.573, 5.838, 7.732], [1.393, 5.72, 4.855], [9.019, 5.016, 5.639], [1.259, 3.275, 3.604], [3.53, 1.286, 3.176], [4.804, 4.809, 9.788], [5.899, 0.284, 3.464], [0.706, 0.568, 3.054], [4.545, 0.061, 0.636], [6.541, 6.504, 5.941], [4.286, 7.502, 0.121], [3.787, 9.326, 5.123], [2.401, 2.147, 1.196], [9.72, 5.234, 10.193]], "O": [[3.79, 8.827, 2.59], [10.053, 9.849, 0.661], [9.714, 3.27, 8.307], [2.718, 5.706, 1.361], [9.973, 7.562, 6.025], [6.725, 7.962, 2.385], [2.174, 9.129, 0.313], [10.102, 8.291, 2.939], [3.731, 9.35, 7.883], [3.913, 6.358, 7.12], [0.643, 8.856, 8.619], [4.674, 1.255, 6.61], [6.556, 3.79, 6.291], [1.993, 3.427, 6.36], [7.454, 0.013, 0.07], [7.73, 2.09, 4.188], [8.063, 9.878, 5.097], [2.061, 0.572, 6.545], [5.34, 5.725, 2.036], [3.76, 4.335, 4.696], [7.672, 5.422, 8.184], [9.792, 1.6, 5.946], [8.106, 8.179, 8.769], [7.195, 6.43, 0.214], [8.751, 0.497, 8.307], [8.426, 0.061, 2.538], [6.344, 9.834, 8.056], [1.655, 3.864, 9.374], [7.372, 3.878, 0.116], [7.999, 5.713, 2.675], [3.448, 2.082, 9.029], [6.013, 2.409, 8.905]], "Si": [[4.023, 1.509, 1.424], [0.242, 4.576, 8.833], [3.595, 10.3, 6.518], [1.837, 1.819, 2.834], [6.835, 6.45, 1.825], [7.49, 5.151, 6.452], [4.266, 10.08, 3.683], [9.997, 9.786, 2.301], [0.934, 9.905, 9.826], [8.084, 5.237, 9.814], [3.719, 8.919, 0.919], [2.089, 2.322, 9.862], [2.092, 4.133, 4.876], [7.512, 0.478, 3.857], [0.157, 5.916, 6.041], [7.714, 9.718, 8.926], [4.228, 5.861, 0.726], [5.736, 3.418, 10.195]]}}, "structure_relaxed_by_dft": {"cubic_cell_side_angstrom": 10.312, "positions_angstrom": {"La": [[8.956, 1.872, 10.229], [8.12, 7.442, 4.418], [5.914, 7.313, 8.242], [2.506, 7.342, 8.638], [4.142, 3.687, 7.436], [5.5, 3.013, 3.642], [4.088, 6.816, 4.9], [7.345, 1.536, 6.745], [0.409, 9.919, 5.311], [0.69, 5.606, 2.241]], "Mg": [[9.562, 3.075, 4.713], [0.793, 2.021, 7.317], [9.693, 7.522, 8.033], [4.835, 0.631, 8.889], [6.41, 9.754, 1.589]], "N": [[5.281, 2.663, 1.328], [0.936, 1.194, 9.38], [0.558, 5.824, 7.743], [1.397, 5.723, 4.853], [9.023, 5.008, 5.643], [1.243, 3.293, 3.597], [3.526, 1.284, 3.163], [4.807, 4.825, 9.777], [5.899, 0.291, 3.477], [0.694, 0.606, 3.008], [4.537, 0.073, 0.625], [6.548, 6.506, 5.975], [4.311, 7.515, 0.128], [3.789, 9.325, 5.133], [2.42, 2.184, 1.186], [9.733, 5.174, 10.23]], "O": [[3.81, 8.824, 2.595], [10.037, 9.795, 0.644], [9.678, 3.247, 8.316], [2.755, 5.718, 1.376], [9.989, 7.561, 6.032], [6.752, 7.96, 2.375], [2.171, 9.094, 0.335], [10.085, 8.347, 2.996], [3.737, 9.349, 7.887], [3.868, 6.351, 7.092], [0.671, 8.841, 8.626], [4.665, 1.258, 6.617], [6.571, 3.78, 6.297], [1.946, 3.424, 6.355], [7.421, 0.028, 0.082], [7.75, 2.102, 4.153], [8.074, 9.893, 5.068], [2.052, 0.567, 6.545], [5.382, 5.726, 2.028], [3.737, 4.3, 4.7], [7.702, 5.427, 8.195], [9.769, 1.596, 5.95], [8.121, 8.208, 8.776], [7.225, 6.437, 0.213], [8.74, 0.515, 8.328], [8.409, 0.088, 2.496], [6.343, 9.845, 8.058], [1.651, 3.854, 9.352], [7.378, 3.87, 0.127], [8.042, 5.724, 2.67], [3.443, 2.077, 9.013], [6.013, 2.425, 8.9]], "Si": [[4.026, 1.515, 1.424], [0.225, 4.548, 8.832], [3.589, 10.3, 6.531], [1.835, 1.84, 2.803], [6.877, 6.454, 1.822], [7.489, 5.143, 6.455], [4.262, 10.078, 3.688], [9.987, 9.803, 2.286], [0.944, 9.885, 9.839], [8.093, 5.226, 9.826], [3.729, 8.926, 0.924], [2.096, 2.329, 9.852], [2.075, 4.123, 4.88], [7.524, 0.493, 3.837], [0.157, 5.917, 6.047], [7.7, 9.739, 8.938], [4.27, 5.881, 0.73], [5.741, 3.431, 10.192]]}}, "run_times": ["a learned potential's quench at 7 K/ps in LAMMPS, 4 melts to a run, 4 runs (398 to 403 atoms): 4,388 to 4,665 s each on 4 vCPUs (AMD EPYC).", "a learned potential's quench of 6 small cells in LAMMPS (81 atoms): 245 s on 4 vCPUs (AMD EPYC).", "r²SCAN relaxation, 6 runs (81 atoms): 33 to 94 s each on 16 vCPUs (AMD EPYC, Intel Xeon).", "r²SCAN single point, 6 runs (81 atoms): 5 to 16 s each on 16 vCPUs (AMD EPYC, Intel Xeon).", "HSE06 single point, 6 runs (81 atoms): 12 to 20 s each on 16 vCPUs (AMD EPYC, Intel Xeon)."]}